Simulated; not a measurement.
{"formula": "K6EuBr8", "space_group": "Fm-3m", "property": "magnetocrystalline anisotropy and orbital moments", "method": {"name": "r²SCAN with spin–orbit coupling, by second variation with a local stand-in for r²SCAN's exchange–correlation kernel in the spins' response", "program": "dft", "known_error": "We haven't tested its orbital moments against measurements."}, "notes": ["These values belong to the calculated collinear order, which may well not be the real one, and another order would have others.", "The crystal and its order are cubic, so to second order in the coupling no direction is favoured. The fourth-order constant that is left isn't calculated.", "Orbital moments are means over a site's atoms, within atomic spheres, in second variation, and positive where parallel to the atom's spin.", "The finest k-mesh has 16 points, with 294 empty bands and a smearing of 0.05 eV.", "The remaining notes are on the crystal's structure and ground state.", "r²SCAN can make the volume of a compound of divalent Eu 5% too small.", "r²SCAN puts europium's filled 4f states too high, so the real gap may be much wider than r²SCAN's.", "r²SCAN+rVV10 can choose the wrong magnetic order, or give one to a crystal that really has none."], "caution": "The crystal's structure or ground state is in some doubt; see the notes after the results.", "values": {"anisotropy_constant_MJ_per_m3": null, "spin_magnetisation_T": 0.15, "orbital_moments_μB": {"spins along a": {"Eu": -0.007}}}, "structure": {"cell": {"a": 13.056}, "sites": [["K", "24d", 0, 0.25, 0.25], ["Eu", "4a", 0, 0, 0], ["Br", "8c", 0.25, 0.25, 0.25], ["Br", "24e", 0.2312, 0, 0]], "relaxed_in": "r²SCAN+rVV10", "starting_structure": "a guess, made by putting other elements into another crystal's structure, and relaxing or resizing it with learned potentials"}, "ground_state": {"method": "r²SCAN+rVV10", "program": "dft", "energy_above_hull_meV_per_atom": 18, "magnetic_order": "ferromagnetic", "kind_of_order_is_decided_in_this_method": false}, "notes_on_the_results": {"notes": ["Spin–orbit coupling is added to the collinear state by second variation. In r²SCAN the spin moments within atomic spheres are Eu 6.90 μB. Without spin–orbit coupling, and on a rough k-mesh, the gap is about 1.3 eV.", "The remaining notes are on the crystal's structure and ground state.", "The magnetic order is undecided, since the lowest states are too close to rank with confidence. The spins lie 9.2 Å or more apart and hardly couple, so they would be paramagnetic at all but the lowest temperatures."]}, "run_times": {"this_property": ["r²SCAN single point with force-theorem magnetic anisotropy (15 atoms, 16 k-points, spin-polarised): 73 s on 4 vCPUs (Intel Xeon)."]}}